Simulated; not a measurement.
{"formula": "BaIn2Si3O10", "space_group": "P2_1/m", "property": "dielectric response", "method": {"name": "r²SCAN perturbation theory, at 0 K", "program": "dft", "known_error": "In our tests against measurements, in r²SCAN, electronic permittivities of main-group and closed-shell compounds were typically 4% too high (65 crystals), and static ones under 20 were 4% off (85, mostly measured at room temperature)."}, "notes": ["The indices and the reflectance, at normal incidence, hold well below the gap and above the vibrations, and the polarisability is by Clausius and Mossotti's relation. A single permittivity is a mean over directions, and the single index and the reflectance follow from the mean electronic permittivity. The principal indices are listed lowest first, and the birefringence is their spread.", "Tensors have x along a and y in the plane of a and b, and a Born tensor is that of the atom at its site's listed position, with a row for each direction of the field. An element's sites are numbered in the structure's order.", "The listed frequencies are harmonic, at Γ and transverse, with each degenerate set given once. Stability away from Γ wasn't calculated.", "The remaining notes are on the crystal's structure and ground state.", "The gap in r²SCAN is typically 20 to 30% too narrow, by our tests."], "structure": {"cell": {"a": 5.34, "b": 11.995, "c": 6.651, "beta": 106.5}, "sites": [["Ba", "2e", 0.2442, 0.25, 0.4781], ["In", "4f", 0.1569, 0.6, 0.1785], ["Si", "2e", 0.423, 0.25, 0.0115], ["Si", "4f", 0.3005, 0.5569, 0.709], ["O", "2e", 0.122, 0.25, 0.8686], ["O", "2e", 0.6387, 0.25, 0.8828], ["O", "4f", 0.0952, 0.5475, 0.8535], ["O", "4f", 0.1493, 0.6177, 0.4921], ["O", "4f", 0.4399, 0.0592, 0.6918], ["O", "4f", 0.4612, 0.1419, 0.1651]], "relaxed_in": "r²SCAN", "starting_structure": "a guess, made by putting other elements into another crystal's structure, and relaxing or resizing it with learned potentials"}, "values": {"static_permittivity": 9.47, "electronic_permittivity": 3.18, "ionic_permittivity": 6.29, "refractive_index": 1.78, "principal_refractive_indices": [1.778, 1.782, 1.791], "birefringence": 0.013, "reflectance_below_the_gap": 0.079, "electronic_polarisability_Å3_per_formula_unit": 20.5, "static_permittivity_tensor": [[9.29, 0, 0.07], [0, 11.0, 0], [0.07, 0, 8.14]], "electronic_permittivity_tensor": [[3.18, 0, -0.02], [0, 3.17, 0], [-0.02, 0, 3.19]], "born_charges_e": [{"site": "Ba", "mean": 2.72, "tensor": [[2.74, 0, -0.14], [0, 2.89, 0], [-0.09, 0, 2.54]]}, {"site": "In", "mean": 3.39, "tensor": [[3.48, 0.06, -0.04], [0.03, 3.34, 0.02], [-0.08, 0.01, 3.35]]}, {"site": "Si1", "mean": 3.28, "tensor": [[3.29, 0, 0.22], [0, 3.21, 0], [-0.08, 0, 3.34]]}, {"site": "Si2", "mean": 3.27, "tensor": [[3.2, -0.27, -0.14], [0.16, 3.22, 0.02], [0.06, -0.34, 3.38]]}, {"site": "O1", "mean": -1.96, "tensor": [[-2.38, 0, -0.38], [0, -1.83, 0], [-0.38, 0, -1.67]]}, {"site": "O2", "mean": -1.95, "tensor": [[-2.25, 0, 0.33], [0, -1.97, 0], [0.4, 0, -1.63]]}, {"site": "O3", "mean": -1.96, "tensor": [[-2.09, -0.29, 0.51], [-0.34, -1.65, -0.12], [0.53, -0.1, -2.13]]}, {"site": "O4", "mean": -1.95, "tensor": [[-1.69, 0.26, 0.02], [0.25, -1.62, 0.23], [-0.1, 0.42, -2.54]]}, {"site": "O5", "mean": -1.89, "tensor": [[-2.01, -0.53, -0.17], [-0.44, -2.21, 0.04], [-0.15, -0.01, -1.45]]}, {"site": "O6", "mean": -1.9, "tensor": [[-1.58, 0.38, -0.19], [0.46, -2.23, 0.73], [-0.18, 0.63, -1.9]]}], "infrared_active_frequencies_cm-1": [68, 89, 102, 103, 118, 132, 139, 165, 182, 195, 201, 225, 232, 238, 275, 277, 295, 316, 323, 330, 351, 366, 382, 426, 436, 446, 457, 487, 493, 526, 530, 547, 569, 658, 708, 813, 815, 903, 920, 929, 971, 1015, 1024, 1030, 1088], "permittivity_that_each_adds": [0.81, 0.0, 0.05, 0.44, 0.38, 0.08, 0.05, 0.16, 0.91, 0.49, 0.0, 0.39, 0.33, 0.13, 0.14, 0.02, 0.04, 0.03, 0.27, 0.04, 0.08, 0.08, 0.01, 0.0, 0.0, 0.01, 0.01, 0.19, 0.14, 0.08, 0.13, 0.02, 0.04, 0.05, 0.0, 0.01, 0.12, 0.15, 0.01, 0.11, 0.01, 0.14, 0.0, 0.09, 0.01], "other_optical_frequencies_cm-1": [82, 83, 87, 112, 114, 128, 129, 137, 154, 165, 168, 179, 179, 189, 203, 227, 243, 255, 284, 286, 326, 354, 361, 371, 378, 401, 406, 416, 464, 469, 478, 494, 535, 545, 557, 570, 662, 714, 868, 877, 915, 926, 931, 976, 992, 996, 1045, 1049], "highest_polar_longitudinal_frequency_cm-1": 1099}, "ground_state": {"method": "r²SCAN", "program": "dft", "energy_above_hull_meV_per_atom": 0, "magnetic_order": "none"}, "notes_on_the_results": {"notes": ["Of the 6.29 that the ions add to the mean permittivity, 0.91 comes from the vibration at 182 cm⁻¹ (kinetic energy 45% In, 38% O and 17% Si) and 0.81 from that at 68 cm⁻¹ (46% In, 31% O, 11% Si and 11% Ba). The polar vibrations' mean frequency, weighted by what each adds and taken over inverse squares, is 138 cm⁻¹.", "The lowest optical vibration's kinetic energy is 46% In, 31% O, 11% Si and 11% Ba, and the highest one's 65% O and 35% Si.", "The structure's symmetry forbids piezoelectricity."]}, "run_times": {"this_property": ["r²SCAN DFPT Γ-point phonons, permittivity and Born charges with their ground state (32 atoms, 24 k-points, further k-points of its own for the field's response): 57 s on 16 vCPUs (AMD EPYC)."]}}